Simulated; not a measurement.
{"formula": "Fr2USe3", "space_group": "Cmcm", "property": "magnetic ordering temperature, exchange couplings and magnons", "method": {"name": "r²SCAN+rVV10 fit to collinear orders' energies, with a classical Monte Carlo", "program": "The DFT code and UppASD 6.0.2", "known_error": "Our tests had too few crystals with such spins to give its error."}, "notes": ["These values belong to the calculated collinear order, which may well not be the real one, and another order would have others.", "The couplings are from the energies of collinear orders, with the relaxed crystal held. 13 runs were made, in cells of up to 24 atoms. The k-meshes have 18 to 36 points.", "The Curie–Weiss temperature is much rougher than an ordering temperature, and can have the wrong sign where couplings compete.", "With the same couplings, quantum spins S would have mean-field and Curie–Weiss temperatures (S + 1)/S times as large as these classical ones.", "The remaining notes are on the crystal's structure and ground state.", "Nearly all the compounds of Fr from which the hull is built are copies of like elements' compounds, so a missing competing phase is likelier than usual.", "A partly filled 5f shell has several states in r²SCAN, and a calculation can end in one that is up to 0.1 eV per atom above the lowest, with another gap and another ranking of the magnetic orders.", "The ground state's moments on uranium are the spins alone, without the orbital moments that spin–orbit coupling brings. The real moments on uranium, and their order, may be quite different, or they may vanish.", "r²SCAN puts the filled 5f levels of uranium too high and the empty ones too low, so the real gap may be much wider than r²SCAN's.", "With spin–orbit coupling a gap in r²SCAN+rVV10 is usually too narrow, so it needn't be nearer the real one than the gap without.", "r²SCAN+rVV10 can choose the wrong magnetic order, or give one to a crystal that really has none."], "caution": "Some of these results are doubtful; see the notes after them.", "structure": {"cell": {"a": 13.442, "b": 9.796, "c": 7.606}, "sites": [["Fr", "8g", 0.1542, 0.1616, 0.25], ["U", "4c", 0, 0.5825, 0.25], ["Se", "4c", 0, 0.8528, 0.25], ["Se", "8e", 0.3601, 0, 0]], "relaxed_in": "r²SCAN+rVV10", "starting_structure": "a guess, made by putting other elements into another crystal's structure, with its cell estimated from like compounds, by learned potentials and a fit to DFT's volumes"}, "values": {"neel_temperature_K": null}, "ground_state": {"method": "r²SCAN+rVV10", "program": "dft", "energy_above_hull_meV_per_atom": 0, "magnetic_order": "antiferromagnetic"}, "notes_on_the_results": {"notes": ["Because of the f moments of U, none of the figures below is given as a value.", "They are fitted to E = −Σ J e·e over pairs of unit vectors, so a positive J favours parallel spins. There are 4 couplings, out to 8.4 Å, which take in those of longer bonds. Of the couplings, 1 is too small to tell from none, and taken as none. The fit misses the energies by 0.05 meV per spin, where those energies span 7.6 meV per spin. The spins are U 2.0 μB, by the orders' net moments. Spin–orbit coupling is left out, and the functional describes the f moments of U badly, so what follows may be far from the truth. One of the orders lies 0.20 meV per spin below the calculated order.", "The chief couplings in meV, each with the first atom's number of such neighbours and how their spins lie: U–U −3.68 (2 at 4.13 Å, opposed), −0.73 (2 at 7.61 Å, parallel), +0.06 (4 at 8.39 Å, opposed).", "All of one atom's couplings add up to: U +5.65 meV. In such a sum each counts as positive where it favours this order. In the model, parallel spins lie 7.1 meV per spin above this order, with the structure held.", "Cooled in UppASD, the model ends in another collinear order, 0.26 meV per spin below this order. That gain is 8.4% of the cooled state's energy. In that state the U–U pairs at 8.39 Å that are opposed in this order have a mean cosine of +1.00.", "In a classical Monte Carlo (UppASD) the cooled state orders at 4.6 K, against 24 K in mean field. That state isn't the collinear order that was calculated. The Curie–Weiss temperature is −33 K for these classical spins."]}, "run_times": {"this_property": ["r²SCAN+rVV10 single point, 2 runs (12 atoms, 36 k-points, spin-polarised): 2.0 to 3.8 min each on 4 vCPUs (Intel Xeon).", "r²SCAN+rVV10 single point, 11 runs (24 atoms, spin-polarised): from 50 s to 3.0 min (both of those: 24 k-points) on 16 vCPUs, summing to 22 min.", "UppASD, classical Heisenberg Monte Carlo temperature scan with the model's ground state (2 spins and 8 couplings per cell, supercells of some thousands of spins): 31 s on 16 vCPUs (AMD EPYC).", "Together these used 6.3 vCPU-hours."]}}